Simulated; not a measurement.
{"material": "P6₃/mmc Tl(0001) on Fm-3m BaS(100)", "family": "metals on semiconductors and insulators", "design": {"substrate": "BaS", "film": "Tl", "fit": 1}, "method": "One abrupt interface between two stoichiometric slabs in vacuum, at 0 K, with the film strained to the substrate. Indices are on the axes of each space group's standard setting. Each crystal was relaxed beforehand in r²SCAN+rVV10 in VASP. The learned potential PET-MAD ranked its faces and endings, and with D3 chose the arrangement, and but for magnetic metals and some other magnets set the film's thinning and inner displacements and each slab's far face, which DFT holds as they are. r²SCAN+rVV10 in our DFT code (PAW, 480 eV, dipole correction) relaxed up to 6 Å on each side of the interface, and the same atoms of each slab alone, for up to three pairs of endings. The values are those of the pair with the highest work of separation less the cost of its two cuts, which is the potential's less what the bare slabs gain in DFT. Band edges are those of the unstrained bulk crystals in HSE06, plus any spin–orbit shift from r²SCAN in VASP, lined up by the atoms' potentials in each slab's middle, and followed to the interface along any field there.", "check_against_measurements": {"summary": "The barriers were compared with published measurements on 249 pairs, whatever face was measured and with a pair's two barriers related by its measured gap, and were 0.45 eV off for electrons and 0.53 for holes (root mean square), with the largest misses on wide gaps. Their differences between two substrates under one metal beat predicting none, though for electrons only narrowly without the gaps of over 5 eV, but those between two metals on one substrate didn't: they were 0.44 eV off against 0.38, though 70% of those measured at 0.2 eV or more had the right sign. The works were compared with those of 62 pairs, mostly from liquid drops on ceramics or glass and then raised by 28% (the median by which the solid metals' calculated surface energies exceed their liquids' measured surface tensions), and were 0.76 J/m² too high on average, most of all on nitrides, SiC and diamond, and their differences were worse than predicting none (1.04 against 0.54 J/m²). The dipole is unchecked. Where two metals' barriers were calculated to differ by 0.65 eV or more, the measured difference was typically a third of that, so a ranking of metals is the calculation's, and may not hold in real contacts. The 25 electron barriers that were calculated at 0.6 eV or less, with 1.5 eV or more for holes, were 0.5 eV too low on average. About a fifth of the library was added after this comparison: most of its magnets, ordered alloys and semimetals, every crystal of over 24 atoms, and those with Pr, Nd or a noble gas. Eleven electron barriers with those metals, seven of them Cr's, were then 0.77 eV off, or 0.43 without Cr on BN, which was 2.2 eV too low. Three more were stopped unfinished.", "properties": {"electron barrier": {"bar": "missed, with an error in a change of substrate of 0.63 eV, against a bar of 0.40 and 1.31 for predicting no change", "least_change_taken_as_resolved": "0.65 eV"}, "hole barrier": {"bar": "missed, with an error in a change of substrate of 0.80 eV, against a bar of 0.40 and 1.71 for predicting no change", "least_change_taken_as_resolved": "0.8 eV"}}, "failed": {"a barrier's change between two metals on one substrate": "an error of 0.44 eV, against a bar of 0.40 and 0.38 for predicting no change", "work of separation": "an error in a change of 1.04 J/m², against a bar of 0.45 and 0.54 for predicting no change"}}, "known_limit": "Against measurements of liquid metals on crystals with a gap, this method's works of separation did worse than predicting no change. They are those of ideal, clean faces, and can be many times the measured ones, above all on diamond, SiC and nitrides. Our DFT code often warns that a k-mesh, which is shifted off Γ, lacks the crystal's symmetry. For 107 bulk crystals with that warning, the HSE06 gaps were within 0.1 eV of VASP's. Its effect on the slabs is untested.", "warnings": ["Nothing tests how far the two crystals would react in time, or whether this interface could be grown. Other faces, endings or oxygen contents can give very different values."], "substrate": {"formula": "BaS", "space_group": "Fm-3m", "lattice_lengths_A": [6.388, 6.388, 6.388], "face": "(100)", "cells_in_the_ending": 1, "outer_planes_before_relaxing": "BaS, BaS at 3.2 Å", "on_the_relaxed_bare_face": "each element's outermost atom lies at a depth of 0.0 Å for Ba and 0.0 Å for S", "hse06_gap_eV": 3.07, "r2scan_rvv10_gap_without_spin_orbit_coupling_eV": 2.5, "spin_orbit_coupling_included": true, "bare_ionisation_energy_eV": 4.92, "bare_electron_affinity_eV": 1.86}, "film": {"formula": "Tl", "space_group": "P6_3/mmc", "lattice_lengths_A": [3.499, 3.499, 5.533], "face": "(0001)", "cells_in_the_ending": 1, "outer_planes_before_relaxing": "Tl, Tl at 2.8 Å", "note": "The lattice lengths are the unstrained crystal's, and the bare levels the strained film's.", "bare_work_function_eV": 3.6}, "fit": "15 cells of Tl(0001) on 8 of BaS(100), with [25-70] along [001], in 163.2 Å² and 171 atoms; the film is strained by +3.3% and −0.6% in the plane and −1.2% along its normal", "values": {"electron_barrier_eV": 0.76, "hole_barrier_eV": 2.31, "work_of_separation_J_per_m2": 0.49, "shortest_distance_across_A": 3.02, "interface_dipole_eV": 0.99}, "standard_errors": {}, "definitions": {"electron_barrier_eV": "The substrate's conduction edge less the Fermi level.", "hole_barrier_eV": "The Fermi level less the substrate's valence edge.", "work_of_separation_J_per_m2": "The energy to part the interface into two relaxed slabs, with the film still strained.", "shortest_distance_across_A": "The shortest distance between an atom of the substrate and one of the film.", "interface_dipole_eV": "How far joining raises the film's levels against the substrate's, from where a common vacuum level puts them."}, "search": ["the learned potential PET-MAD, with D3's dispersion, relaxed 32 placings, and has a work of separation of 0.46 J/m² for this one", "BaS ends, before relaxing and in one cell of its face, in BaS, BaS at 3.2 Å", "Tl ends, before relaxing and in one cell of its face, in Tl, Tl at 2.8 Å"], "other_endings": [], "bonding": "shortest distance across 3.02 Å (Tl–S, the film's atom first); contacts within 1.17 times their covalent radii and 0.7 Å of both atoms' shortest: Tl–Ba 8.6 per nm² at 3.59–3.97 Å", "structure": {"cell_A": [[9.034, 9.034, 0.0], [-9.034, 9.034, 0.0], [0.0, 0.0, 43.2]], "symbols": "Ba S Ba S Ba S Ba S Ba S Ba S Ba S Ba S Ba S Ba S Ba S Ba S Ba S Ba S Ba S Ba S Ba S Ba S Ba S Ba S Ba S Ba S Ba S Ba S Ba S Ba S Ba S Ba S Ba S Ba S Ba S Ba S Ba S Ba S Ba S Ba S Ba S Ba S Ba S Ba S Ba S Ba S Ba S Ba S Ba S Ba S Ba S Ba S Tl Tl Tl Tl Tl Tl Tl Tl Tl Tl Tl Tl Tl Tl Tl Tl Tl Tl Tl Tl Tl Tl Tl Tl Tl Tl Tl Tl Tl Tl Tl Tl Tl Tl Tl Tl Tl Tl Tl Tl Tl Tl Tl Tl Tl Tl Tl Tl Tl Tl Tl Tl Tl Tl Tl Tl Tl Tl Tl Tl Tl Tl Tl Tl Tl Tl Tl Tl Tl Tl Tl Tl Tl Tl Tl", "substrate_atoms": 96, "positions_from_the_learned_potential_A": [[-2.26, 6.78, 6.51], [-4.51, 4.52, 6.51], [-4.51, 4.52, 9.65], [-2.26, 6.78, 9.64], [-2.26, 6.78, 12.86], [-4.52, 4.52, 12.86], [-4.52, 4.52, 16.05], [-2.26, 6.78, 16.05], [-2.26, 6.77, 19.24], [-4.52, 4.52, 19.27], [4.51, 13.54, 22.44], [-2.25, 6.78, 22.38], [-2.26, 11.29, 6.51], [-4.51, 9.04, 6.51], [-4.51, 9.04, 9.65], [-2.26, 11.3, 9.64], [-2.26, 11.29, 12.86], [-4.52, 9.03, 12.86], [-4.52, 9.03, 16.05], [-2.26, 11.29, 16.05], [-2.27, 11.29, 19.25], [-4.52, 9.03, 19.27], [-4.52, 9.03, 22.44], [-2.26, 11.27, 22.39], [-6.77, 11.29, 6.51], [-9.03, 9.04, 6.51], [0.0, 0.0, 9.65], [2.26, 2.26, 9.64], [2.26, 2.26, 12.86], [0.0, 0.0, 12.86], [0.0, 0.0, 16.05], [2.26, 2.26, 16.05], [-6.77, 11.29, 19.25], [9.03, 9.03, 19.26], [8.99, 9.02, 22.4], [-6.79, 11.27, 22.39], [2.26, 6.78, 6.51], [0.0, 4.52, 6.51], [0.0, 4.52, 9.65], [2.26, 6.78, 9.64], [2.26, 6.78, 12.86], [0.0, 4.52, 12.86], [0.0, 4.52, 16.05], [2.26, 6.78, 16.05], [2.27, 6.77, 19.25], [-0.0, 4.52, 19.26], [0.03, 4.52, 22.39], [2.26, 6.77, 22.38], [2.26, 11.29, 6.51], [0.0, 9.04, 6.51], [0.0, 9.04, 9.65], [2.26, 11.3, 9.64], [2.26, 11.29, 12.86], [0.0, 9.03, 12.86], [0.0, 9.03, 16.05], [2.26, 11.29, 16.05], [2.26, 11.29, 19.25], [-0.0, 9.03, 19.26], [0.03, 9.02, 22.39], [2.24, 11.31, 22.39], [-6.77, 6.78, 6.51], [0.0, 13.55, 6.51], [0.0, 13.56, 9.65], [-6.77, 6.78, 9.64], [2.26, 15.81, 12.86], [0.0, 13.55, 12.86], [0.0, 13.55, 16.05], [2.26, 15.81, 16.05], [2.25, 15.81, 19.24], [-0.0, 13.55, 19.26], [-0.04, 13.56, 22.39], [2.24, 15.81, 22.37], [-2.26, 15.81, 6.51], [-4.51, 13.55, 6.51], [4.52, 4.52, 9.65], [6.78, 6.78, 9.64], [-2.26, 15.81, 12.86], [4.52, 4.52, 12.86], [4.52, 4.52, 16.05], [-2.26, 15.81, 16.05], [6.76, 6.77, 19.25], [-4.52, 13.54, 19.28], [4.51, 4.52, 22.48], [6.76, 6.77, 22.38], [-2.26, 2.26, 6.51], [4.52, 9.04, 6.51], [4.52, 9.04, 9.65], [-2.26, 2.26, 9.64], [6.78, 11.29, 12.86], [4.52, 9.03, 12.86], [4.52, 9.03, 16.05], [6.78, 11.29, 16.05], [6.77, 11.29, 19.25], [4.51, 9.04, 19.28], [4.51, 9.02, 22.48], [-2.26, 2.28, 22.39], [-1.55, 14.01, 36.69], [0.56, 14.01, 33.92], [-1.56, 14.01, 31.2], [0.69, 14.05, 28.38], [-1.48, 14.15, 25.78], [1.46, 12.2, 36.69], [3.57, 12.2, 33.92], [1.45, 12.2, 31.2], [3.6, 12.17, 28.56], [1.66, 11.98, 25.41], [4.47, 10.39, 36.69], [6.58, 10.4, 33.92], [4.47, 10.4, 31.2], [6.67, 10.4, 28.5], [4.5, 10.32, 25.95], [-4.56, 12.2, 36.69], [-2.45, 12.2, 33.92], [-4.57, 12.2, 31.2], [-2.35, 12.21, 28.49], [-4.53, 12.32, 25.96], [-1.55, 10.39, 36.69], [0.56, 10.4, 33.92], [-1.56, 10.4, 31.2], [0.61, 10.49, 28.42], [-1.67, 10.66, 25.4], [1.46, 8.59, 36.69], [3.57, 8.59, 33.92], [1.45, 8.59, 31.2], [3.57, 8.56, 28.54], [1.4, 8.51, 25.82], [4.47, 6.78, 36.69], [6.58, 6.78, 33.92], [4.47, 6.78, 31.2], [6.6, 6.78, 28.51], [4.48, 6.81, 25.77], [-7.57, 10.39, 36.69], [-5.47, 10.4, 33.92], [-7.58, 10.4, 31.2], [-5.43, 10.45, 28.56], [-7.36, 10.62, 25.4], [-4.56, 8.59, 36.69], [-2.45, 8.59, 33.92], [-4.57, 8.59, 31.2], [-2.27, 8.63, 28.42], [-4.53, 8.68, 26.02], [-1.55, 6.78, 36.69], [0.56, 6.78, 33.92], [-1.56, 6.78, 31.2], [0.56, 6.78, 28.53], [-1.76, 6.78, 25.36], [1.46, 4.97, 36.69], [3.57, 4.98, 33.92], [1.45, 4.98, 31.2], [3.56, 5.02, 28.54], [1.41, 5.07, 25.81], [1.46, 15.81, 36.69], [-5.47, 6.78, 33.92], [1.45, 15.82, 31.2], [-5.35, 6.79, 28.55], [1.76, 15.81, 25.35], [-4.56, 4.97, 36.69], [-2.45, 4.98, 33.92], [-4.57, 4.98, 31.2], [-2.28, 4.94, 28.43], [-4.53, 4.9, 26.02], [-1.55, 3.17, 36.69], [0.56, 3.17, 33.92], [-1.56, 3.17, 31.2], [0.6, 3.07, 28.41], [-1.66, 2.94, 25.41], [7.48, 8.59, 36.69], [-8.48, 8.59, 33.92], [7.48, 8.59, 31.2], [-8.33, 8.55, 28.39], [7.59, 8.53, 25.83]], "relaxed_positions_A": [[-2.26, 6.78, 6.51], [-4.51, 4.52, 6.51], [-4.51, 4.52, 9.65], [-2.26, 6.78, 9.64], [-2.26, 6.78, 12.86], [-4.52, 4.52, 12.86], [-4.52, 4.52, 16.05], [-2.26, 6.78, 16.05], [-2.26, 6.77, 19.24], [-4.52, 4.52, 19.27], [4.51, 13.54, 22.45], [-2.25, 6.77, 22.38], [-2.26, 11.29, 6.51], [-4.51, 9.04, 6.51], [-4.51, 9.04, 9.65], [-2.26, 11.3, 9.64], [-2.26, 11.29, 12.86], [-4.52, 9.03, 12.86], [-4.52, 9.03, 16.05], [-2.26, 11.29, 16.05], [-2.26, 11.29, 19.25], [-4.52, 9.03, 19.27], [-4.52, 9.04, 22.45], [-2.25, 11.27, 22.39], [-6.77, 11.29, 6.51], [-9.03, 9.04, 6.51], [0.0, 0.0, 9.65], [2.26, 2.26, 9.64], [2.26, 2.26, 12.86], [0.0, 0.0, 12.86], [0.0, 0.0, 16.05], [2.26, 2.26, 16.05], [-6.77, 11.29, 19.25], [9.03, 9.03, 19.26], [9.0, 9.02, 22.41], [-6.79, 11.27, 22.4], [2.26, 6.78, 6.51], [0.0, 4.52, 6.51], [0.0, 4.52, 9.65], [2.26, 6.78, 9.64], [2.26, 6.78, 12.86], [0.0, 4.52, 12.86], [0.0, 4.52, 16.05], [2.26, 6.78, 16.05], [2.27, 6.77, 19.25], [0.0, 4.52, 19.26], [0.03, 4.52, 22.41], [2.26, 6.77, 22.39], [2.26, 11.29, 6.51], [0.0, 9.04, 6.51], [0.0, 9.04, 9.65], [2.26, 11.3, 9.64], [2.26, 11.29, 12.86], [0.0, 9.03, 12.86], [0.0, 9.03, 16.05], [2.26, 11.29, 16.05], [2.26, 11.29, 19.25], [0.0, 9.03, 19.26], [0.03, 9.02, 22.41], [2.25, 11.31, 22.4], [-6.77, 6.78, 6.51], [0.0, 13.55, 6.51], [0.0, 13.56, 9.65], [-6.77, 6.78, 9.64], [2.26, 15.81, 12.86], [0.0, 13.55, 12.86], [0.0, 13.55, 16.05], [2.26, 15.81, 16.05], [2.26, 15.81, 19.24], [-0.0, 13.55, 19.26], [-0.03, 13.56, 22.41], [2.25, 15.81, 22.38], [-2.26, 15.81, 6.51], [-4.51, 13.55, 6.51], [4.52, 4.52, 9.65], [6.78, 6.78, 9.64], [-2.26, 15.81, 12.86], [4.52, 4.52, 12.86], [4.52, 4.52, 16.05], [-2.26, 15.81, 16.05], [6.76, 6.77, 19.25], [-4.52, 13.54, 19.28], [4.51, 4.53, 22.48], [6.76, 6.77, 22.39], [-2.26, 2.26, 6.51], [4.52, 9.04, 6.51], [4.52, 9.04, 9.65], [-2.26, 2.26, 9.64], [6.78, 11.29, 12.86], [4.52, 9.03, 12.86], [4.52, 9.03, 16.05], [6.78, 11.29, 16.05], [6.77, 11.29, 19.25], [4.52, 9.04, 19.28], [4.51, 9.02, 22.48], [-2.25, 2.27, 22.39], [-1.51, 14.01, 36.55], [0.6, 14.02, 33.78], [-1.52, 14.02, 31.07], [0.7, 14.03, 28.31], [-1.52, 14.14, 25.76], [1.5, 12.21, 36.55], [3.61, 12.21, 33.78], [1.49, 12.21, 31.07], [3.6, 12.15, 28.51], [1.64, 11.98, 25.42], [4.51, 10.4, 36.55], [6.62, 10.4, 33.78], [4.5, 10.4, 31.07], [6.69, 10.41, 28.45], [4.5, 10.33, 25.91], [-4.52, 12.21, 36.55], [-2.42, 12.21, 33.78], [-4.53, 12.21, 31.07], [-2.34, 12.2, 28.44], [-4.53, 12.29, 25.92], [-1.51, 10.4, 36.55], [0.6, 10.4, 33.78], [-1.52, 10.4, 31.07], [0.61, 10.47, 28.36], [-1.68, 10.65, 25.39], [1.5, 8.59, 36.55], [3.61, 8.6, 33.78], [1.49, 8.6, 31.07], [3.59, 8.56, 28.48], [1.43, 8.5, 25.82], [4.51, 6.79, 36.55], [6.62, 6.79, 33.78], [4.5, 6.79, 31.07], [6.63, 6.79, 28.48], [4.48, 6.8, 25.74], [-7.53, 10.4, 36.55], [-5.43, 10.4, 33.78], [-7.54, 10.4, 31.07], [-5.43, 10.46, 28.51], [-7.38, 10.63, 25.41], [-4.52, 8.59, 36.55], [-2.42, 8.6, 33.78], [-4.53, 8.6, 31.07], [-2.28, 8.61, 28.38], [-4.54, 8.66, 26.03], [-1.51, 6.79, 36.55], [0.6, 6.79, 33.78], [-1.52, 6.79, 31.07], [0.59, 6.78, 28.47], [-1.76, 6.78, 25.37], [1.5, 4.98, 36.55], [3.61, 4.98, 33.78], [1.49, 4.98, 31.07], [3.58, 5.03, 28.48], [1.44, 5.08, 25.8], [1.5, 15.82, 36.55], [-5.43, 6.79, 33.78], [1.49, 15.82, 31.07], [-5.39, 6.79, 28.52], [1.71, 15.82, 25.37], [-4.52, 4.98, 36.55], [-2.42, 4.98, 33.78], [-4.53, 4.98, 31.07], [-2.28, 4.97, 28.38], [-4.55, 4.91, 26.02], [-1.51, 3.17, 36.55], [0.6, 3.18, 33.78], [-1.52, 3.18, 31.07], [0.61, 3.11, 28.35], [-1.67, 2.94, 25.4], [7.52, 8.59, 36.55], [-8.44, 8.6, 33.78], [7.52, 8.6, 31.07], [-8.32, 8.58, 28.32], [7.53, 8.51, 25.8]], "largest_force_eV_per_A": 0.013}, "run_times": ["structure search with the learned potential PET-MAD and D3 (171 atoms): 142 s on 16 vCPUs (AMD EPYC).", "r²SCAN+rVV10 potentials and edges of a bulk crystal in our DFT code (2 atoms): 5 s on 16 vCPUs (AMD EPYC).", "HSE06 band edges of a bulk crystal in our DFT code (2 atoms): 8 s on 16 vCPUs (AMD EPYC).", "r²SCAN+rVV10 relaxation of a slab in our DFT code, 3 runs (75 to 171 atoms): 71 to 613 s each on 16 vCPUs (Intel Xeon).", "r²SCAN+rVV10 single point of a slab in our DFT code (171 atoms): 516 s on 60 vCPUs (Intel Xeon).", "r²SCAN+rVV10 single point of a slab in our DFT code, 2 runs (75 to 96 atoms): 125 to 400 s each on 16 vCPUs (Intel Xeon)."]}